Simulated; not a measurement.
{"material": "Pnma Ru₂Si(001) on Pm-3m PbTiO₃(100)", "family": "metals on semiconductors and insulators", "design": {"substrate": "PbTiO3 Pm-3m", "film": "Ru2Si", "fit": 1}, "method": "One abrupt interface between two stoichiometric slabs in vacuum, at 0 K, with the film strained to the substrate. Indices are on the axes of each space group's standard setting. Each crystal was relaxed beforehand in r²SCAN+rVV10 in VASP. The learned potential PET-MAD ranked its faces and endings, and with D3 chose the arrangement, and but for magnetic metals and some other magnets set the film's thinning and inner displacements and each slab's far face, which DFT holds as they are. r²SCAN+rVV10 in our DFT code (PAW, 480 eV, dipole correction) relaxed up to 6 Å on each side of the interface, and the same atoms of each slab alone, for up to three pairs of endings. The values are those of the pair with the highest work of separation less the cost of its two cuts, which is the potential's less what the bare slabs gain in DFT. Band edges are those of the unstrained bulk crystals in HSE06, plus any spin–orbit shift from r²SCAN in VASP, lined up by the atoms' potentials in each slab's middle, and followed to the interface along any field there.", "check_against_measurements": {"summary": "The barriers were compared with published measurements on 249 pairs, whatever face was measured and with a pair's two barriers related by its measured gap, and were 0.45 eV off for electrons and 0.53 for holes (root mean square), with the largest misses on wide gaps. Their differences between two substrates under one metal beat predicting none, though for electrons only narrowly without the gaps of over 5 eV, but those between two metals on one substrate didn't: they were 0.44 eV off against 0.38, though 70% of those measured at 0.2 eV or more had the right sign. The works were compared with those of 62 pairs, mostly from liquid drops on ceramics or glass and then raised by 28% (the median by which the solid metals' calculated surface energies exceed their liquids' measured surface tensions), and were 0.76 J/m² too high on average, most of all on nitrides, SiC and diamond, and their differences were worse than predicting none (1.04 against 0.54 J/m²). The dipole is unchecked. Where two metals' barriers were calculated to differ by 0.65 eV or more, the measured difference was typically a third of that, so a ranking of metals is the calculation's, and may not hold in real contacts. The 25 electron barriers that were calculated at 0.6 eV or less, with 1.5 eV or more for holes, were 0.5 eV too low on average. About a fifth of the library was added after this comparison: most of its magnets, ordered alloys and semimetals, every crystal of over 24 atoms, and those with Pr, Nd or a noble gas. Eleven electron barriers with those metals, seven of them Cr's, were then 0.77 eV off, or 0.43 without Cr on BN, which was 2.2 eV too low. Three more were stopped unfinished.", "properties": {"electron barrier": {"bar": "missed, with an error in a change of substrate of 0.63 eV, against a bar of 0.40 and 1.31 for predicting no change", "least_change_taken_as_resolved": "0.65 eV"}, "hole barrier": {"bar": "missed, with an error in a change of substrate of 0.80 eV, against a bar of 0.40 and 1.71 for predicting no change", "least_change_taken_as_resolved": "0.8 eV"}}, "failed": {"a barrier's change between two metals on one substrate": "an error of 0.44 eV, against a bar of 0.40 and 0.38 for predicting no change", "work of separation": "an error in a change of 1.04 J/m², against a bar of 0.45 and 0.54 for predicting no change"}}, "known_limit": "Against measurements of liquid metals on crystals with a gap, this method's works of separation did worse than predicting no change. They are those of ideal, clean faces, and can be many times the measured ones, above all on diamond, SiC and nitrides.", "warnings": ["Nothing tests how far the two crystals would react in time, or whether this interface could be grown. Other faces, endings or oxygen contents can give very different values."], "caution": "Some of these results are doubtful; see the notes after them.", "substrate": {"formula": "PbTiO3", "space_group": "Pm-3m", "lattice_lengths_A": [3.93, 3.93, 3.93], "face": "(100)", "cells_in_the_ending": 1, "outer_planes_before_relaxing": "TiO₂, PbO at 2.0 Å", "on_the_relaxed_bare_face": "each element's outermost atom lies at a depth of 0.0 Å for O, 0.2 Å for Ti and 1.7 Å for Pb", "hse06_gap_eV": 2.71, "r2scan_rvv10_gap_without_spin_orbit_coupling_eV": 1.91, "spin_orbit_coupling_included": true, "bare_ionisation_energy_eV": 6.47, "bare_electron_affinity_eV": 3.77}, "film": {"formula": "Ru2Si", "space_group": "Pnma", "lattice_lengths_A": [5.26, 4.004, 7.383], "face": "(001)", "cells_in_the_ending": 1, "outer_planes_before_relaxing": "RuSi, Ru at 1.1 Å, Ru at 1.6 Å, RuSi at 2.6 Å", "on_the_relaxed_bare_face": "each element's outermost atom lies at a depth of 0.0 Å for Ru and 0.1 Å for Si", "note": "The lattice lengths are the unstrained crystal's, and the bare levels the strained film's.", "bare_work_function_eV": 4.73}, "fit": "3 cells of Ru₂Si(001) on 4 of PbTiO₃(100), with [010] along [010], in 61.8 Å² and 172 atoms; the film is strained by −0.4% and −1.8% in the plane and +1.5% along its normal", "values": {"electron_barrier_eV": 0.37, "hole_barrier_eV": 2.33, "work_of_separation_J_per_m2": 1.53, "shortest_distance_across_A": 1.78, "interface_dipole_eV": 0.59}, "standard_errors": {"work_of_separation_J_per_m2": 0.05, "electron_barrier_eV": 0.2, "hole_barrier_eV": 0.2, "interface_dipole_eV": 0.69, "shortest_distance_across_A": 0.03}, "definitions": {"electron_barrier_eV": "The substrate's conduction edge less the Fermi level.", "hole_barrier_eV": "The Fermi level less the substrate's valence edge.", "work_of_separation_J_per_m2": "The energy to part the interface into two relaxed slabs, with the film still strained.", "shortest_distance_across_A": "The shortest distance between an atom of the substrate and one of the film.", "interface_dipole_eV": "How far joining raises the film's levels against the substrate's, from where a common vacuum level puts them.", "standard_errors": "Rough allowances for tied endings, a field in a slab, charge in r²SCAN's bands or a semimetal's gap on the k-mesh. They aren't statistical, and leave out the method's own error."}, "search": ["the learned potential PET-MAD, with D3's dispersion, relaxed 32 placings of 2 pairs of endings, and has a work of separation of 1.71 J/m² for this one", "PbTiO₃ ends, before relaxing and in one cell of its face, in TiO₂, PbO at 2.0 Å", "Ru₂Si ends, before relaxing and in one cell of its face, in RuSi, Ru at 1.1 Å, Ru at 1.6 Å, RuSi at 2.6 Å"], "other_endings": ["in the same DFT with PbTiO₃ ending in PbO, TiO₂ at 2.0 Å, which ranks 0.10 J/m² behind: electron barrier 0.35 eV, hole barrier 2.36 eV, dipole +1.91 eV and work of separation 1.44 J/m², with a bare ionisation energy of 5.18 eV for PbTiO₃ and Si–O nearest across (its joined cell's furthest atom, of O, moved 0.89 Å; less sure, for charge in r²SCAN's own bands and the start of a reaction or of mixing)", "another pair of endings ties with the first, in this ranking or in the potential's alone, so its values could have come first"], "bonding": "shortest distance across 1.78 Å (Si–O, the film's atom first); contacts within 1.17 times their covalent radii and 0.7 Å of both atoms' shortest: Si–O 1.6 per nm² at 1.78 Å, Ru–O 9.7 per nm² at 2.03–2.29 Å, Ru–Ti 8.1 per nm² at 2.58–3.18 Å", "structure": {"cell_A": [[3.93, 0.0, 0.0], [0.0, 15.718, 0.0], [0.0, 0.0, 46.08]], "symbols": "Pb O Ti O O Pb O Ti O O Pb O Ti O O Pb O Ti O O Pb O Ti O O Pb O Ti O O Pb O Ti O O Pb O Ti O O Pb O Ti O O Pb O Ti O O Pb O Ti O O Pb O Ti O O Pb O Ti O O Pb O Ti O O Pb O Ti O O Pb O Ti O O Pb O Ti O O Pb O Ti O O Pb O Ti O O Pb O Ti O O Ru Si Ru Ru Si Ru Ru Si Ru Ru Si Ru Ru Si Ru Ru Si Ru Ru Si Ru Ru Si Ru Ru Si Ru Ru Si Ru Ru Si Ru Ru Si Ru Ru Si Ru Ru Si Ru Ru Si Ru Ru Si Ru Ru Si Ru Ru Si Ru Ru Si Ru Ru Si Ru Ru Si Ru Ru Si Ru Ru Si Ru Ru Si Ru", "substrate_atoms": 100, "positions_from_the_learned_potential_A": [[0.44, 0.05, 6.52], [1.83, 1.96, 6.5], [2.09, 1.99, 8.38], [3.89, 1.93, 8.42], [1.84, 15.71, 8.39], [0.21, 0.03, 10.43], [1.88, 1.95, 10.4], [1.96, 1.96, 12.36], [0.0, 1.96, 12.36], [1.96, 0.0, 12.36], [0.0, 0.0, 14.32], [1.96, 1.96, 14.32], [1.96, 1.96, 16.29], [0.0, 1.96, 16.29], [1.96, 0.0, 16.29], [0.0, 0.0, 18.25], [1.96, 1.96, 18.25], [1.9, 1.97, 20.23], [0.03, 1.91, 20.22], [2.04, 15.68, 20.24], [3.76, 0.17, 22.14], [2.04, 1.86, 22.17], [1.93, 2.05, 24.31], [0.03, 1.88, 24.12], [2.18, 15.68, 24.29], [0.44, 3.98, 6.52], [1.83, 5.89, 6.5], [2.09, 5.92, 8.38], [3.89, 5.86, 8.42], [1.84, 3.92, 8.39], [0.21, 3.96, 10.43], [1.88, 5.88, 10.4], [1.96, 5.89, 12.36], [0.0, 5.89, 12.36], [1.96, 3.93, 12.36], [0.0, 3.93, 14.32], [1.96, 5.89, 14.32], [1.96, 5.89, 16.29], [0.0, 5.89, 16.29], [1.96, 3.93, 16.29], [0.0, 3.93, 18.25], [1.96, 5.89, 18.25], [1.9, 5.86, 20.21], [0.02, 5.92, 20.2], [2.0, 3.92, 20.22], [3.76, 3.93, 22.26], [2.02, 5.94, 22.14], [1.93, 5.86, 24.21], [3.92, 5.9, 24.0], [1.97, 3.92, 23.93], [0.44, 7.91, 6.52], [1.83, 9.82, 6.5], [2.09, 9.85, 8.38], [3.89, 9.79, 8.42], [1.84, 7.85, 8.39], [0.21, 7.89, 10.43], [1.88, 9.81, 10.4], [1.96, 9.82, 12.36], [0.0, 9.82, 12.36], [1.96, 7.86, 12.36], [0.0, 7.86, 14.32], [1.96, 9.82, 14.32], [1.96, 9.82, 16.29], [0.0, 9.82, 16.29], [1.96, 7.86, 16.29], [0.0, 7.86, 18.25], [1.96, 9.82, 18.25], [1.94, 9.79, 20.19], [0.03, 9.9, 20.22], [2.0, 7.9, 20.22], [3.82, 7.71, 22.16], [2.0, 10.03, 22.17], [1.93, 9.7, 24.1], [0.04, 9.97, 23.87], [1.98, 7.9, 23.96], [0.44, 11.84, 6.52], [1.83, 13.75, 6.5], [2.09, 13.78, 8.38], [3.89, 13.72, 8.42], [1.84, 11.78, 8.39], [0.21, 11.82, 10.43], [1.88, 13.74, 10.4], [1.96, 13.75, 12.36], [0.0, 13.75, 12.36], [1.96, 11.79, 12.36], [0.0, 11.79, 14.32], [1.96, 13.75, 14.32], [1.96, 13.75, 16.29], [0.0, 13.75, 16.29], [1.96, 11.79, 16.29], [0.0, 11.79, 18.25], [1.96, 13.75, 18.25], [1.91, 13.76, 20.15], [0.05, 13.76, 20.24], [2.02, 11.82, 20.19], [3.9, 11.67, 22.0], [2.03, 13.64, 22.35], [2.02, 13.78, 24.14], [0.09, 13.69, 24.51], [2.11, 11.81, 24.77], [1.87, 8.59, 39.58], [1.87, 11.05, 39.43], [3.84, 7.36, 38.74], [3.84, 10.03, 38.23], [1.87, 8.88, 37.27], [1.87, 11.61, 37.04], [3.84, 8.14, 36.17], [3.84, 10.93, 35.83], [1.87, 9.77, 34.98], [1.87, 12.38, 34.45], [3.84, 8.33, 33.63], [3.84, 10.77, 33.32], [1.87, 9.0, 32.39], [1.87, 11.45, 32.08], [3.84, 7.39, 31.26], [3.83, 10.04, 30.72], [1.86, 8.95, 29.86], [1.87, 11.65, 29.54], [3.82, 8.17, 28.72], [3.82, 10.97, 28.28], [1.83, 9.8, 27.45], [1.98, 12.4, 26.82], [3.83, 8.47, 26.42], [3.72, 10.7, 25.74], [1.87, 3.35, 39.58], [1.87, 5.81, 39.43], [3.84, 2.12, 38.74], [3.84, 4.79, 38.23], [1.87, 3.64, 37.27], [1.87, 6.37, 37.04], [3.84, 2.9, 36.17], [3.84, 5.69, 35.83], [1.87, 4.53, 34.98], [1.87, 7.14, 34.45], [3.84, 3.09, 33.63], [3.84, 5.53, 33.32], [1.87, 3.76, 32.39], [1.87, 6.21, 32.08], [3.84, 2.15, 31.26], [3.83, 4.77, 30.74], [1.86, 3.55, 29.93], [1.87, 6.48, 29.61], [3.83, 2.9, 28.71], [3.83, 5.7, 28.51], [1.87, 4.6, 27.62], [1.88, 7.17, 27.02], [3.83, 3.39, 26.39], [3.84, 5.73, 26.02], [1.87, 13.83, 39.58], [1.87, 0.57, 39.43], [3.84, 12.6, 38.74], [3.84, 15.27, 38.23], [1.87, 14.12, 37.27], [1.87, 1.13, 37.04], [3.84, 13.38, 36.17], [3.84, 0.45, 35.83], [1.87, 15.0, 34.98], [1.87, 1.9, 34.45], [3.84, 13.57, 33.63], [3.84, 0.29, 33.32], [1.87, 14.24, 32.39], [1.87, 0.97, 32.08], [3.84, 12.63, 31.26], [3.84, 15.24, 30.69], [1.88, 14.12, 29.81], [1.88, 1.11, 29.59], [3.84, 13.39, 28.62], [3.86, 0.49, 28.27], [1.88, 15.05, 27.42], [1.85, 2.04, 26.92], [3.93, 13.9, 26.27], [3.75, 0.6, 25.79]], "relaxed_positions_A": [[0.44, 0.05, 6.52], [1.83, 1.96, 6.5], [2.09, 1.99, 8.38], [3.89, 1.93, 8.42], [1.84, 15.71, 8.39], [0.21, 0.03, 10.43], [1.88, 1.95, 10.4], [1.96, 1.96, 12.36], [0.0, 1.96, 12.36], [1.96, 0.0, 12.36], [0.0, 0.0, 14.32], [1.96, 1.96, 14.32], [1.96, 1.96, 16.29], [0.0, 1.96, 16.29], [1.96, 0.0, 16.29], [0.0, 0.0, 18.25], [1.96, 1.96, 18.25], [1.9, 1.97, 20.24], [0.03, 1.91, 20.22], [2.04, 15.68, 20.23], [3.77, 0.16, 22.16], [2.03, 1.86, 22.16], [1.91, 2.01, 24.38], [0.01, 1.83, 24.15], [2.15, 15.66, 24.3], [0.44, 3.98, 6.52], [1.83, 5.89, 6.5], [2.09, 5.92, 8.38], [3.89, 5.86, 8.42], [1.84, 3.92, 8.39], [0.21, 3.96, 10.43], [1.88, 5.88, 10.4], [1.96, 5.89, 12.36], [0.0, 5.89, 12.36], [1.96, 3.93, 12.36], [0.0, 3.93, 14.32], [1.96, 5.89, 14.32], [1.96, 5.89, 16.29], [0.0, 5.89, 16.29], [1.96, 3.93, 16.29], [0.0, 3.93, 18.25], [1.96, 5.89, 18.25], [1.91, 5.85, 20.23], [0.02, 5.92, 20.19], [2.01, 3.92, 20.22], [3.77, 3.89, 22.31], [2.0, 5.93, 22.14], [1.93, 5.84, 24.19], [3.91, 5.88, 24.03], [1.96, 3.9, 23.98], [0.44, 7.91, 6.52], [1.83, 9.82, 6.5], [2.09, 9.85, 8.38], [3.89, 9.79, 8.42], [1.84, 7.85, 8.39], [0.21, 7.89, 10.43], [1.88, 9.81, 10.4], [1.96, 9.82, 12.36], [0.0, 9.82, 12.36], [1.96, 7.86, 12.36], [0.0, 7.86, 14.32], [1.96, 9.82, 14.32], [1.96, 9.82, 16.29], [0.0, 9.82, 16.29], [1.96, 7.86, 16.29], [0.0, 7.86, 18.25], [1.96, 9.82, 18.25], [1.94, 9.78, 20.21], [0.03, 9.9, 20.21], [2.0, 7.9, 20.23], [3.84, 7.71, 22.2], [2.0, 10.04, 22.16], [1.92, 9.72, 24.09], [0.04, 10.02, 23.88], [1.96, 7.91, 23.99], [0.44, 11.84, 6.52], [1.83, 13.75, 6.5], [2.09, 13.78, 8.38], [3.89, 13.72, 8.42], [1.84, 11.78, 8.39], [0.21, 11.82, 10.43], [1.88, 13.74, 10.4], [1.96, 13.75, 12.36], [0.0, 13.75, 12.36], [1.96, 11.79, 12.36], [0.0, 11.79, 14.32], [1.96, 13.75, 14.32], [1.96, 13.75, 16.29], [0.0, 13.75, 16.29], [1.96, 11.79, 16.29], [0.0, 11.79, 18.25], [1.96, 13.75, 18.25], [1.91, 13.76, 20.17], [0.04, 13.76, 20.24], [2.02, 11.83, 20.17], [3.89, 11.68, 22.01], [2.02, 13.64, 22.35], [2.01, 13.75, 24.15], [0.08, 13.67, 24.54], [2.12, 11.83, 24.76], [1.87, 8.6, 39.62], [1.87, 11.06, 39.47], [3.84, 7.36, 38.78], [3.83, 10.04, 38.28], [1.87, 8.88, 37.32], [1.87, 11.61, 37.08], [3.83, 8.15, 36.21], [3.84, 10.93, 35.87], [1.87, 9.77, 35.02], [1.87, 12.39, 34.5], [3.84, 8.34, 33.68], [3.83, 10.78, 33.36], [1.87, 9.01, 32.44], [1.87, 11.45, 32.12], [3.83, 7.4, 31.3], [3.83, 10.04, 30.77], [1.85, 8.98, 29.89], [1.88, 11.67, 29.56], [3.81, 8.16, 28.77], [3.82, 10.95, 28.34], [1.81, 9.78, 27.49], [1.97, 12.39, 26.89], [3.82, 8.51, 26.46], [3.69, 10.72, 25.77], [1.87, 3.36, 39.62], [1.87, 5.82, 39.47], [3.84, 2.13, 38.78], [3.83, 4.8, 38.28], [1.87, 3.65, 37.32], [1.87, 6.37, 37.08], [3.83, 2.91, 36.21], [3.84, 5.69, 35.87], [1.87, 4.53, 35.02], [1.87, 7.15, 34.5], [3.84, 3.1, 33.68], [3.83, 5.54, 33.36], [1.87, 3.77, 32.44], [1.87, 6.21, 32.12], [3.83, 2.16, 31.3], [3.83, 4.77, 30.81], [1.86, 3.56, 29.97], [1.86, 6.49, 29.63], [3.83, 2.92, 28.76], [3.83, 5.65, 28.56], [1.87, 4.58, 27.66], [1.86, 7.17, 27.08], [3.84, 3.47, 26.45], [3.83, 5.82, 26.06], [1.87, 13.83, 39.62], [1.87, 0.58, 39.47], [3.84, 12.6, 38.78], [3.83, 15.27, 38.28], [1.87, 14.12, 37.32], [1.87, 1.13, 37.08], [3.83, 13.39, 36.21], [3.84, 0.45, 35.87], [1.87, 15.01, 35.02], [1.87, 1.91, 34.5], [3.84, 13.58, 33.68], [3.83, 0.3, 33.36], [1.87, 14.25, 32.44], [1.87, 0.97, 32.12], [3.83, 12.64, 31.3], [3.84, 15.25, 30.75], [1.87, 14.15, 29.85], [1.87, 1.12, 29.61], [3.83, 13.4, 28.66], [3.84, 0.53, 28.26], [1.88, 15.07, 27.48], [1.87, 2.03, 26.95], [3.93, 13.85, 26.3], [3.78, 0.52, 25.8]], "largest_force_eV_per_A": 0.018}, "notes_on_the_results": {"warnings": ["The Fermi level has reached r²SCAN's own conduction band, whose carriers hold it back, so the barriers are less sure. The edges are read just behind the relaxed atoms."]}, "run_times": ["structure search with the learned potential PET-MAD and D3 (172 atoms): 460 s on 16 vCPUs (AMD EPYC).", "r²SCAN+rVV10 potentials and edges of a bulk crystal in our DFT code (5 atoms): 7 s on 16 vCPUs (AMD EPYC).", "HSE06 band edges of a bulk crystal in our DFT code (5 atoms): 5 s on 16 vCPUs (AMD EPYC).", "r²SCAN+rVV10 relaxation of a slab in our DFT code, 5 runs (72 to 172 atoms): 94 to 1,768 s each on 16 vCPUs (AMD EPYC, Intel Xeon).", "r²SCAN+rVV10 single point of a slab in our DFT code, 5 runs (72 to 172 atoms): 80 to 718 s each on 16 vCPUs (AMD EPYC, Intel Xeon)."]}